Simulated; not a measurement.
{"property": "segregation of a dopant, solute or vacancy to a planar fault", "host": "InN", "host_structure": "wurtzite", "fault": "inversion domain boundary of the type IDB* on (1 0 -1 0)", "guest": "Mg on a site of In, at a charge of −1", "series": ["Guests on sites of In at the inversion domain boundary of the type IDB* on (1 0 -1 0) in wurtzite InN"], "definition": "A segregation energy is that of the cell with the guest at a site, less that with it at the reference, 8.2 Å from the fault's middle. A negative one means that the fault binds the guest. The two elements change places across the boundary, and one side is shifted by c/2, so that as built no like atoms bond. The cell has a uniform background of opposite charge, and no free carriers. The record is for this charge alone, which needn't be the stable one.", "method": "r²SCAN, with plane waves and PAW, in a fixed periodic cell of 288 sites, in which the faults lie 18 Å apart and the guest 10.6 Å from its images. The learned potential PET-MAD, which knows no charge, relaxed 24 starts, with the guest or its neighbours pushed off each site. r²SCAN relaxed every atom, from each ideal site, shaken and without symmetry. The plane waves faded out smoothly about a cutoff of 510 eV, with Gaussian smearing of 0.01 eV, and energies are taken to zero width. The k-mesh was 2×2×1, shifted off Γ. The DFT code's search for lower electronic states ran on each final structure, and included magnetic ones. HSE06 and PBEsol repeated the main sites as single points on r²SCAN's structures, at 480 and 480 eV. The structures were scaled by 0.998 for PBEsol, which brings the pure host to that functional's own volume. There is no spin–orbit coupling, and no vibration or temperature. Neighbours are listed out to 2.64 Å, or to 1.22 times the nearest one's distance if that is more.", "known_errors": "No segregation energy has been checked against a measurement. Wider or longer cells moved ten guests' energies by 0.003 eV (3%) on average, and at most by 0.019. A search with about three times the starts, and harder shakes, changed one of 32 cases drawn at random by over 0.01 eV: an interstitial H, by 0.08. None of those guests had a lone pair.", "segregation_energy_on_the_site_nearest_the_fault's_middle_eV": {"r2SCAN": -0.06, "HSE06": -0.067, "PBEsol": -0.052}, "agreement": "The methods agree on the sign. They span 0.015, or 25% of their mean size.", "sites": [{"height_ang": -1.08, "segregation_energy_eV": {"r2SCAN": -0.06, "HSE06": -0.067, "PBEsol": -0.052}, "r2SCAN": {"without_the_guest": {"neighbours_ang": "2 N at 2.145, 1 N at 2.161, 1 N at 2.207", "bader_charge_e": 1.55}, "neighbours_ang": "2 N at 2.091, 1 N at 2.107, 1 N at 2.135", "move_off_the_site_ang": 0.04, "bader_charge_e": 1.7, "gap_on_a_mesh_that_misses_the_band_edges_eV": 1.04}}, {"height_ang": -2.07, "segregation_energy_eV": {"r2SCAN": 0.021, "HSE06": 0.027, "PBEsol": 0.021}, "r2SCAN": {"without_the_guest": {"neighbours_ang": "2 N at 2.141, 2 N at 2.167", "bader_charge_e": 1.56}, "neighbours_ang": "2 N at 2.084, 1 N at 2.094, 1 N at 2.117", "move_off_the_site_ang": 0.01, "bader_charge_e": 1.7, "gap_on_a_mesh_that_misses_the_band_edges_eV": 1.04}}, {"height_ang": -4.13, "segregation_energy_eV": {"r2SCAN": -0.022}, "r2SCAN": {"without_the_guest": {"neighbours_ang": "2 N at 2.159, 2 N at 2.167", "bader_charge_e": 1.55}, "neighbours_ang": "3 N at 2.104, 1 N at 2.112", "move_off_the_site_ang": 0.0, "bader_charge_e": 1.7, "gap_on_a_mesh_that_misses_the_band_edges_eV": 1.07}}, {"height_ang": -5.15, "segregation_energy_eV": {"r2SCAN": 0.01}, "r2SCAN": {"without_the_guest": {"neighbours_ang": "3 N at 2.161, 1 N at 2.171", "bader_charge_e": 1.55}, "neighbours_ang": "2 N at 2.103, 2 N at 2.109", "move_off_the_site_ang": 0.0, "bader_charge_e": 1.7, "gap_on_a_mesh_that_misses_the_band_edges_eV": 1.08}}, {"height_ang": -7.2, "segregation_energy_eV": {"r2SCAN": -0.005}, "r2SCAN": {"without_the_guest": {"neighbours_ang": "3 N at 2.162, 1 N at 2.170", "bader_charge_e": 1.55}, "neighbours_ang": "4 N at 2.107", "move_off_the_site_ang": 0.01, "bader_charge_e": 1.7, "gap_on_a_mesh_that_misses_the_band_edges_eV": 1.09}}, {"height_ang": -8.22, "role": "the reference", "stands_at_eV": 0.0, "r2SCAN": {"without_the_guest": {"neighbours_ang": "3 N at 2.161, 1 N at 2.171", "bader_charge_e": 1.55}, "neighbours_ang": "4 N at 2.107", "move_off_the_site_ang": 0.01, "bader_charge_e": 1.7, "gap_on_a_mesh_that_misses_the_band_edges_eV": 1.09}}], "clean_fault_r2SCAN": {"energy_mJ_per_m2": 209, "expansion_along_the_normal_ang": 0.058, "volume_for_each_site_ang3": 15.64}, "perfect_crystal_r2SCAN": {"space_group": "P6_3mc (186)", "unstrained_cell_to_which_the_indices_refer": {"a_ang": 3.548, "b_ang": 3.548, "c_ang": 5.722, "alpha": 90.0, "beta": 90.0, "gamma": 120.0}, "bulk_modulus_at_fixed_shape_and_sites_GPa": 140, "unstrained_gap_eV": 0.08}, "structures_r2SCAN": {"about": "The atoms are those nearest the guest, in Å from it, with z along the fault's normal.", "cell_ang": [[10.643, 0.0, 0.0], [0.0, 11.444, 0.0], [0.0, 0.0, 36.984]], "at_a_height_of_-1.08_ang": ["Mg 0.000 0.000 0.000", "N -1.724 0.681 -0.967", "N 1.724 0.681 -0.967", "N 0.000 0.064 2.106", "N 0.000 -2.135 -0.016", "In 0.000 -2.120 2.117", "In -1.755 -2.821 -0.973", "In 1.754 -2.821 -0.973", "In -1.758 2.824 -0.969", "In 1.758 2.824 -0.969", "In -1.763 0.014 -3.001", "In 1.763 0.014 -3.001", "In 3.514 0.043 -0.010", "In -3.514 0.043 -0.010", "N 0.000 3.580 -0.004", "In -1.748 0.693 3.119", "In 1.748 0.693 3.119"], "at_the_reference": ["Mg 0.000 0.000 0.000", "N 1.730 0.670 0.994", "N -1.730 0.670 0.994", "N 0.000 0.671 -1.997", "N 0.000 -2.109 0.001", "In 0.000 -2.829 -2.010", "In -1.745 -2.829 1.002", "In 0.000 2.820 -2.026", "In 1.745 -2.829 1.002", "In 1.760 2.818 1.009", "In -1.760 2.818 1.009", "In 1.747 0.006 -3.032", "In -1.746 0.006 -3.032", "In 1.763 0.007 3.026", "In -1.763 0.007 3.026", "In 3.515 0.010 0.011", "In -3.515 0.010 0.011", "N 0.000 3.572 0.001"]}, "run_times": ["r²SCAN relaxation of the perfect crystal, in the DFT code (4 atoms): 14 s on 8 vCPUs (AMD EPYC).", "a search of a boundary's structures on the learned potential PET-MAD (48 atoms): 53 s on 16 vCPUs (AMD EPYC).", "r²SCAN relaxation of a fault, with single points of it and of the perfect crystal, in the DFT code (48 atoms): 321 s on 16 vCPUs (AMD EPYC).", "a search of a guest's sites and forms on the learned potential PET-MAD (288 atoms): 123 s on 16 vCPUs (AMD EPYC).", "r²SCAN runs of the wide cell without a guest, in the DFT code, 2 runs (288 atoms): 56 to 540 s each on 16 vCPUs (Intel Xeon).", "r²SCAN relaxation and single point of a guest at one site, in the DFT code, 3 runs (288 atoms): 884 to 1,112 s each on 16 vCPUs (AMD EPYC, Intel Xeon).", "r²SCAN relaxation and single point of a guest at one site, in the DFT code, 3 runs (288 atoms): 32 to 34 s each on one H100.", "HSE06 single points on r²SCAN's structures, in the DFT code (288 atoms): 162 s on one H100.", "PBEsol search for the perfect crystal's volume, in the DFT code (4 atoms): 5 s on 8 vCPUs (AMD EPYC).", "PBEsol single points on r²SCAN's structures, in the DFT code, 3 runs (288 atoms): 764 to 1,203 s each on 16 vCPUs (AMD EPYC, AMD EPYC 9755)."]}